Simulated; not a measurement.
{"title": "Cl dissolved in HfC, between its sites and at its vacancies", "series": ["Cl in conducting carbides, at vacancies", "Cl in conducting carbides, between the sites", "Light impurities in HfC, at C vacancies", "Light impurities in HfC, at Hf vacancies", "Light impurities in HfC, between the sites"], "method": "Plane-wave PAW DFT in VASP 6.6.1, in a neutral periodic cell of the ideal crystal, of fixed size, with no spin–orbit coupling. The supercells have no spin, though PBEsol tested the guest's main structures for a moment. The learned potentials PET-OMat-S 1.0 and PET-MAD-S 1.6 proposed structures and shaped the optimiser's steps, and give none of the values. r²SCAN relaxed them with quicker settings: a coarse 2×2×2 k-mesh, a smearing of 0.2 eV, a cutoff of 400 eV, and softer PAW datasets, some with fewer semicore shells. Those also gave the guest's force constants, by central differences with the host held still. Its final energies are single points at 500 eV, with the recommended or harder datasets, on a 5×5×5 mesh in the coarse mesh's density (Harris's energy), extrapolated from a smearing of 0.1 eV to none. For those each structure was given any symmetry that it had within 0.1 Å, and stretched to those datasets' lattice, which was relaxed at 800 eV. r²SCAN+rVV10, PBEsol and RPBE gave single points at those structures on the coarse mesh, stretched to each one's own lattice (for r²SCAN+rVV10 only to first order, by the pressure), and take r²SCAN's correction for the mesh and its force constants. Each relaxed its own gases and elements.", "search": "Each potential relaxed the guest from starts all over the crystal and within 2.8 Å of each vacancy, and shook the lowest forms. Forms with a neighbour of another element in the vacancy, and the guest at that neighbour's site, were also sought. r²SCAN screened the unlike low ones by single points, and relaxed the likeliest. A lower form can be missed, and the guest meets no other defect or guest. Twenty random cases were searched again, harder and from another seed but with the same potentials. They gave no lower interstitial, and one trap that was 0.04 eV lower. ", "definitions": "A solution energy is that of putting one guest atom in the crystal, in the lowest form found, and is positive where that costs energy. It's static unless it has the zero-point energies, of the guest and the gas alone. At a vacancy the guest may take the empty site or lie beside it, and the removed atom joins its own pure element (diamond; hexagonal close-packed Hf), so those energies are lower in a crystal that is poor in that element, and the sites are not for one equilibrium. A binding energy is that gained when an interstitial guest meets a vacancy that is already there. A solubility is the guests per host atom in equilibrium with 1 bar of each named gas, for an ideal gas and guests that don't meet. Above about −2 it only says how far the guest's activity must fall for the solution to be dilute, and any compound that the guest forms with the host would cap it. Values at a temperature count the guest's own harmonic vibrations and its equivalent places, but not the host's vibrations, expansion, melting or changes of phase, which can be worth a decade or two. A relaxation volume is the defect's swelling of the crystal at a fixed shape: the rise in the cell's pressure times its volume, over the bulk modulus for an even scaling of the perfect crystal. A free crystal's can differ much where the crystal is anisotropic or its atoms shift under pressure, and a small one even in sign. The strain energy is roughly what the even swelling would release, and hasn't been taken off.", "known_errors": "We found no sound measurement for this sort of guest and host, so these values are unchecked. In tests, a still finer mesh moved solution and binding energies by up to 0.07 eV (6%) in eight cases, harder datasets at 600 eV by up to 0.04 eV (1%) in six, and a self-consistent density moved five solution energies by up to 0.03 eV (1%). Seventeen metals' vacancies were within 3% of a second program's. The fine mesh's own correction can be 0.6 eV (20 to 60%), so the other methods, which borrow it, aren't wholly independent. The cell's size wasn't tested. Relaxation volumes come from the coarse mesh, and were up to 12% off for five interstitials, and probably about 20% for copper's vacancy, though one doubtful test gave 50%.", "host": {"name": "HfC", "structure": "rock salt", "space_group": "Fm-3m (225)", "r²SCAN lattice constants, Å": [4.639, 4.639, 4.639], "r²SCAN bulk modulus, under a uniform stretch with no relaxation, GPa": 252, "supercell": "128 sites, about 13 Å or more from their images", "formation energy, eV per atom": {"r²SCAN": -1.16, "r²SCAN+rVV10": -1.17, "PBEsol": -1.01, "RPBE": -0.98}, "r²SCAN mean Bader charges, e": {"Hf": 2.0, "C": -2.0}}, "forms": {"as an interstitial": {"solution energy, eV": {"from Cl₂ gas": {"static": {"r²SCAN": 4.18, "r²SCAN+rVV10": 4.08, "PBEsol": 4.24, "RPBE": 4.63}, "with zero-point energies": {"r²SCAN": 4.23, "r²SCAN+rVV10": 4.13, "PBEsol": 4.28, "RPBE": 4.67}}, "from HCl, leaving H₂": {"static": {"r²SCAN": 5.16, "r²SCAN+rVV10": 5.05, "PBEsol": 5.18, "RPBE": 5.54}, "with zero-point energies": {"r²SCAN": 5.17, "r²SCAN+rVV10": 5.06, "PBEsol": 5.19, "RPBE": 5.55}}}, "agreement": "r²SCAN, r²SCAN+rVV10, PBEsol and RPBE put the static solution energy from Cl₂ gas from 4.08 to 4.63 eV, a spread of 13% of r²SCAN's value.", "log₁₀ of the solubility in this form": {"under Cl₂": {"100 °C": {"r²SCAN": -60.8, "r²SCAN+rVV10": -59.4, "PBEsol": -61.6, "RPBE": -66.7}, "400 °C": {"r²SCAN": -35.3, "r²SCAN+rVV10": -34.6, "PBEsol": -35.8, "RPBE": -38.6}, "800 °C": {"r²SCAN": -23.5, "r²SCAN+rVV10": -23.0, "PBEsol": -23.8, "RPBE": -25.5}}, "under HCl and H₂": {"100 °C": {"r²SCAN": -74.1, "r²SCAN+rVV10": -72.6, "PBEsol": -74.3, "RPBE": -79.2}, "400 °C": {"r²SCAN": -42.9, "r²SCAN+rVV10": -42.1, "PBEsol": -43.1, "RPBE": -45.7}, "800 °C": {"r²SCAN": -28.3, "r²SCAN+rVV10": -27.8, "PBEsol": -28.5, "RPBE": -30.0}}}, "r²SCAN's lowest form": {"form": "The guest is on a site of C, 0.02 Å from its centre. Site with no atom of its own within 0.7 Å: C (3.3 Å from the guest). An atom of C (2.8 Å from the guest) lies off the sites, or shares one. An atom of C (3.7 Å from the guest) lies off the sites, or shares one.", "guest's nearest atoms' distances, Å": {"Hf": [2.51, 2.51, 2.51, 2.52, 2.56, 2.57], "C": [2.79, 3.26]}, "guest's Bader charge, e": -0.9, "guest's Bader volume, Å³": 16.3, "quanta of the guest's vibrations, meV": [40, 41, 43], "relaxation volume, Å³": 21.9, "strain energy of the fixed cell, eV": 0.24, "atoms around the guest (x y z from it, Å)": "Hf -0.01 0.00 2.51; Hf -0.01 0.00 -2.51; Hf -2.51 -0.01 0.00; Hf -0.02 2.52 0.00; Hf 2.54 0.32 0.00; Hf -0.08 -2.57 0.00; C 2.22 -1.68 0.00; C -2.31 2.29 0.00; C -0.01 2.31 2.31; C -0.01 2.31 -2.31; C -2.31 -0.02 -2.31; C -2.31 -0.02 2.31; C 0.00 -2.33 -2.30; C 0.00 -2.33 2.30; C 2.31 0.03 2.32; C 2.31 0.03 -2.32; C -2.30 -2.33 0.00; C 2.29 2.44 0.00"}, "other low forms": [{"static energy over that form, eV": {"r²SCAN": 0.12, "r²SCAN+rVV10": 0.12, "PBEsol": -0.15, "RPBE": 0.05}, "in r²SCAN": {"form": "The guest is on a site of C, 0.04 Å from its centre. An atom of C (2.8 Å from the guest) lies off the sites, or shares one.", "guest's nearest atoms' distances, Å": {"Hf": [2.52, 2.52, 2.53, 2.54, 2.54, 2.58], "C": [2.77, 3.09, 3.09, 3.25, 3.25, 3.27]}, "guest's Bader charge, e": -0.91, "guest's Bader volume, Å³": 16.3, "quanta of the guest's vibrations, meV": [40, 42, 42], "relaxation volume, Å³": 20.6, "strain energy of the fixed cell, eV": 0.21, "atoms around the guest (x y z from it, Å)": "Hf 0.00 0.04 -2.52; Hf 2.52 0.04 0.00; Hf -0.01 2.53 0.01; Hf -2.53 0.11 0.04; Hf -0.04 0.11 2.53; Hf 0.29 -2.55 -0.29; C -1.15 -2.25 1.15; C -2.11 -2.25 0.16; C -0.16 -2.25 2.11; C 2.28 0.02 2.31; C -2.31 0.02 -2.28; C 2.31 0.04 -2.31; C 2.30 2.34 0.01; C -0.01 2.34 -2.30; C -0.02 2.33 2.32; C -2.32 2.33 0.02; C 0.02 -2.28 -2.40; C 2.40 -2.28 -0.02; C -2.37 0.05 2.37"}}]}, "at the C vacancy": {"lone vacancy's formation energy, eV": {"r²SCAN": 1.46, "r²SCAN+rVV10": 1.54, "PBEsol": 1.21, "RPBE": 1.13}, "solution energy, with the making of the vacancy, eV": {"from Cl₂ gas": {"static": {"r²SCAN": 0.32, "r²SCAN+rVV10": 0.16, "PBEsol": 0.31, "RPBE": 0.94}, "with zero-point energies": {"r²SCAN": 0.37, "r²SCAN+rVV10": 0.2, "PBEsol": 0.36, "RPBE": 0.99}}, "from HCl, leaving H₂": {"static": {"r²SCAN": 1.3, "r²SCAN+rVV10": 1.13, "PBEsol": 1.25, "RPBE": 1.85}, "with zero-point energies": {"r²SCAN": 1.31, "r²SCAN+rVV10": 1.14, "PBEsol": 1.26, "RPBE": 1.87}}}, "binding energy, eV": {"static": {"r²SCAN": 5.32, "r²SCAN+rVV10": 5.46, "PBEsol": 5.15, "RPBE": 4.82}, "with zero-point energies": {"r²SCAN": 5.32, "r²SCAN+rVV10": 5.46, "PBEsol": 5.14, "RPBE": 4.82}}, "agreement": "r²SCAN, r²SCAN+rVV10, PBEsol and RPBE put the static binding energy from 4.82 to 5.46 eV, a spread of 12% of r²SCAN's value.", "log₁₀ of the vacancies per host atom that would trap half of the guests": {"100 °C": {"r²SCAN": -70.8, "r²SCAN+rVV10": -72.6, "PBEsol": -68.4, "RPBE": -63.9}, "400 °C": {"r²SCAN": -38.7, "r²SCAN+rVV10": -39.7, "PBEsol": -37.4, "RPBE": -34.8}, "800 °C": {"r²SCAN": -23.8, "r²SCAN+rVV10": -24.4, "PBEsol": -23.0, "RPBE": -21.3}}, "in r²SCAN": {"form": "The guest is on a site of C, 0.0 Å from its centre.", "guest's nearest atoms' distances, Å": {"Hf": [2.51, 2.51, 2.51, 2.51, 2.51, 2.51]}, "guest's Bader charge, e": -0.93, "guest's Bader volume, Å³": 16.3, "quanta of the guest's vibrations, meV": [43, 43, 43], "relaxation volume, Å³": 9.9, "strain energy of the fixed cell, eV": 0.05, "atoms around the guest (x y z from it, Å)": "Hf -2.51 0.00 0.00; Hf 0.00 -2.51 0.00; Hf 0.00 0.00 2.51; Hf 0.00 0.00 -2.51; Hf 0.00 2.51 0.00; Hf 2.51 0.00 0.00; C 0.00 2.31 2.31; C 0.00 -2.31 -2.31; C 2.31 0.00 2.31; C 2.31 -2.31 0.00; C -2.31 0.00 -2.31; C -2.31 2.31 0.00; C 2.31 2.31 0.00; C 2.31 0.00 -2.31; C 0.00 2.31 -2.31; C -2.31 -2.31 0.00; C -2.31 0.00 2.31; C 0.00 -2.31 2.31"}}, "at the Hf vacancy": {"lone vacancy's formation energy, eV": {"r²SCAN": 9.2, "r²SCAN+rVV10": 9.48, "PBEsol": 9.0, "RPBE": 8.22}, "solution energy, with the making of the vacancy, eV": {"from Cl₂ gas": {"static": {"r²SCAN": 6.98, "r²SCAN+rVV10": 6.99, "PBEsol": 6.94, "RPBE": 6.9}, "with zero-point energies": {"r²SCAN": 7.02, "r²SCAN+rVV10": 7.03, "PBEsol": 6.98, "RPBE": 6.94}}, "from HCl, leaving H₂": {"static": {"r²SCAN": 7.95, "r²SCAN+rVV10": 7.96, "PBEsol": 7.88, "RPBE": 7.81}, "with zero-point energies": {"r²SCAN": 7.96, "r²SCAN+rVV10": 7.96, "PBEsol": 7.89, "RPBE": 7.82}}}, "binding energy, eV": {"static": {"r²SCAN": 6.41, "r²SCAN+rVV10": 6.57, "PBEsol": 6.29, "RPBE": 5.94}, "with zero-point energies": {"r²SCAN": 6.41, "r²SCAN+rVV10": 6.58, "PBEsol": 6.29, "RPBE": 5.95}}, "agreement": "r²SCAN, r²SCAN+rVV10, PBEsol and RPBE put the static binding energy from 5.94 to 6.57 eV, a spread of 10% of r²SCAN's value.", "log₁₀ of the vacancies per host atom that would trap half of the guests": {"100 °C": {"r²SCAN": -85.6, "r²SCAN+rVV10": -87.8, "PBEsol": -84.0, "RPBE": -79.2}, "400 °C": {"r²SCAN": -47.0, "r²SCAN+rVV10": -48.2, "PBEsol": -46.1, "RPBE": -43.4}, "800 °C": {"r²SCAN": -29.1, "r²SCAN+rVV10": -29.8, "PBEsol": -28.5, "RPBE": -26.8}}, "the lone vacancy, in r²SCAN": "Its lowest form found isn't the plain one. Sites with no atom of their own within 0.7 Å: Hf (0.0 Å from the emptied site), C (2.3 Å from the emptied site). An atom of C (1.2 Å from the emptied site) lies off the sites, or shares one.", "in r²SCAN": {"form": "The guest is on a site of C, 0.27 Å from its centre. Site with no atom of its own within 0.7 Å: Hf (2.1 Å from the guest). An atom of C (3.0 Å from the guest) lies off the sites, or shares one.", "guest's nearest atoms' distances, Å": {"Hf": [2.49, 2.5, 2.52, 2.52, 2.69], "C": [2.97, 3.04, 3.17, 3.2, 3.2]}, "guest's Bader charge, e": -0.84, "guest's Bader volume, Å³": 17.7, "quanta of the guest's vibrations, meV": [25, 43, 45], "relaxation volume, Å³": 9.0, "strain energy of the fixed cell, eV": 0.04, "atoms around the guest (x y z from it, Å)": "Hf 0.32 0.00 2.47; Hf 0.22 0.00 -2.49; Hf 0.24 -2.51 0.00; Hf 0.24 2.51 0.00; Hf 2.69 0.00 0.00; C -2.16 0.00 2.04; C -2.90 0.00 0.90; C -2.02 0.00 -2.44; C -2.02 2.49 0.01; C -2.02 -2.49 0.01; C 0.25 2.31 2.31; C 0.25 -2.31 2.31; C 0.26 -2.32 -2.30; C 0.26 2.32 -2.30; C 2.54 0.00 2.32; C 2.56 0.00 -2.30; C 2.56 -2.31 0.01; C 2.56 2.31 0.01"}}}, "run_times": ["a perfect crystal, relaxed in r²SCAN in VASP, 4 runs (2 atoms): 63 to 262 s each on 32 vCPUs (AMD EPYC).", "a perfect crystal, relaxed in PBEsol in VASP, 3 runs (2 atoms): 49 to 167 s each on 32 vCPUs (AMD EPYC).", "a perfect crystal, relaxed in RPBE in VASP, 3 runs (2 atoms): 35 to 115 s each on 32 vCPUs (AMD EPYC, Intel Xeon).", "a perfect crystal, relaxed in r²SCAN+rVV10 in VASP, 3 runs (2 atoms): 68 to 176 s each on 32 vCPUs (AMD EPYC).", "a reference gas, relaxed in r²SCAN in VASP, with its vibrations, 3 runs (2 atoms): 197 to 272 s each on 16 vCPUs (AMD EPYC).", "a reference gas, relaxed in PBEsol in VASP, with its vibrations, 3 runs (2 atoms): 118 to 195 s each on 16 vCPUs (AMD EPYC).", "a reference gas, relaxed in RPBE in VASP, with its vibrations, 3 runs (2 atoms): 90 to 118 s each on 16 vCPUs (AMD EPYC).", "a reference gas, relaxed in r²SCAN+rVV10 in VASP, with its vibrations, 3 runs (2 atoms): 550 to 918 s each on 16 vCPUs (AMD EPYC).", "single points in r²SCAN and r²SCAN+rVV10 in VASP, with Bader charges by critic2, and r²SCAN's levels on the fine mesh, 9 runs (127 to 129 atoms): 3,452 to 13,250 s each on 32 vCPUs (AMD EPYC, Intel Xeon).", "a PBEsol single point in VASP, on the coarse mesh, 9 runs (127 to 129 atoms): 1,038 to 2,277 s each on 16 vCPUs (AMD EPYC).", "a RPBE single point in VASP, on the coarse mesh, 9 runs (127 to 129 atoms): 1,358 to 2,704 s each on 16 vCPUs (AMD EPYC, Intel Xeon).", "a search for forms and paths with the learned potential PET-OMat-S 1.0, which only proposes structures (129 atoms): 7,926 s on 8 vCPUs (AMD EPYC).", "a search for forms and paths with the learned potential PET-MAD-S 1.6, which only proposes structures (129 atoms): 9,722 s on 8 vCPUs (AMD EPYC).", "the choice of the next runs, with any further paths from the learned potential PET-OMat-S 1.0, 8 runs: 9 to 260 s each on 4 vCPUs (AMD EPYC, Intel Xeon).", "a r²SCAN single point in VASP, to screen a proposed structure, 76 runs (127 to 129 atoms): 616 to 3,332 s each on 16 vCPUs (AMD EPYC, Intel Xeon).", "a r²SCAN relaxation in VASP, with the guest's force constants, 6 runs (128 to 129 atoms): 2,373 to 5,408 s each on 32 vCPUs (AMD EPYC, Intel Xeon).", "a r²SCAN search for a saddle in VASP, with the guest's force constants and a descent to its ends, 2 runs (129 atoms): 4,235 to 12,653 s each on 32 vCPUs (AMD EPYC, Intel Xeon).", "PBEsol single points in VASP, with and without spin, 4 runs (128 to 129 atoms): 1,694 to 2,040 s each on 16 vCPUs (AMD EPYC, Intel Xeon).", "a search for single sites' forms with the learned potential PET-MAD-S 1.6, which only proposes structures, 2 runs (127 atoms): 583 to 755 s each on 4 vCPUs (AMD EPYC).", "a search for single sites' forms with the learned potential PET-OMat-S 1.0, which only proposes structures, 2 runs (127 atoms): 448 to 551 s each on 4 vCPUs (AMD EPYC).", "a r²SCAN relaxation in VASP, 5 runs (127 atoms): 941 to 2,894 s each on 32 vCPUs (AMD EPYC, Intel Xeon).", "a search for the guest's forms at a vacancy with the learned potential PET-OMat-S 1.0, which only proposes structures, 4 runs (128 atoms): 155 to 396 s each on 8 vCPUs (AMD EPYC).", "a search for the guest's forms at a vacancy with the learned potential PET-MAD-S 1.6, which only proposes structures, 2 runs (128 atoms): 198 to 376 s each on 8 vCPUs (AMD EPYC)."]}